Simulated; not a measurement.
{"series": "The 180° wall on (10-10), the zigzag inversion boundary IDB*, in AlN, with Mg in place of Al, with a charge of −1, at (0.333, 0.667, 0) of the non-polar parent's cell", "what_changes": "the cell's width", "about": "These values are gathered from the members' own records, and the series may have further members that aren't given here. A pair of members is compared in the methods that have both. The methods disagree on it if two put it in opposite orders, each by more than any stated margin, and it's otherwise too close to tell if one is within that margin. Signs are counted likewise. A percentage is null where the mean size is within the margin. Agreement between methods doesn't show that they're right.", "quantities": [{"quantity": "the defect's binding energy to the wall, in eV", "methods_and_checks": ["Plane-wave PAW DFT at 0 K in the DFT code. The structures are r²SCAN+rVV10's, and the other methods are single points on those, scaled to their own lattices. No measured binding energy was found. In cells of 1.5 to 2.25 times the area, those of 54 cases in wurtzites changed on average by 7% of their mean size (one more took another form), three in PbTiO₃ by 27% and nine in HfO₂ by 23%."], "members": [{"member": "one defect to 93 Å²", "r²SCAN+rVV10": 0.083, "r²SCAN": 0.078, "PBEsol": 0.085, "LDA": 0.09, "HSE06": 0.083}, {"member": "one defect to 185 Å²", "r²SCAN+rVV10": 0.083, "r²SCAN": 0.079, "PBEsol": 0.086, "LDA": 0.09, "HSE06": 0.083}], "agreement": {"margin": 0.02, "all methods": {"on_each_member's_sign": {"agree": 2, "disagree": 0}, "on_each_pair's_order": {"agree": 0, "disagree": 0, "too_close_to_tell": 1}}, "r²SCAN against r²SCAN+rVV10": {"on_each_member's_sign": {"agree": 2, "disagree": 0}, "on_each_pair's_order": {"agree": 0, "disagree": 0, "too_close_to_tell": 1}, "mean_difference": -0.0045, "mean_absolute_difference_as_percent_of_the_mean_size": 5.4, "mean_absolute_difference_in_changes_between_members_as_percent_of_their_mean_size": null}, "PBEsol against r²SCAN+rVV10": {"on_each_member's_sign": {"agree": 2, "disagree": 0}, "on_each_pair's_order": {"agree": 0, "disagree": 0, "too_close_to_tell": 1}, "mean_difference": 0.0025, "mean_absolute_difference_as_percent_of_the_mean_size": 3.0, "mean_absolute_difference_in_changes_between_members_as_percent_of_their_mean_size": null}, "LDA against r²SCAN+rVV10": {"on_each_member's_sign": {"agree": 2, "disagree": 0}, "on_each_pair's_order": {"agree": 0, "disagree": 0, "too_close_to_tell": 1}, "mean_difference": 0.007, "mean_absolute_difference_as_percent_of_the_mean_size": 8.4, "mean_absolute_difference_in_changes_between_members_as_percent_of_their_mean_size": null}, "HSE06 against r²SCAN+rVV10": {"on_each_member's_sign": {"agree": 2, "disagree": 0}, "on_each_pair's_order": {"agree": 0, "disagree": 0, "too_close_to_tell": 1}, "mean_difference": 0.0, "mean_absolute_difference_as_percent_of_the_mean_size": 0.0, "mean_absolute_difference_in_changes_between_members_as_percent_of_their_mean_size": null}}}, {"quantity": "the barrier of the step through the defect, as the mean of its two directions, less the clean wall's, in eV", "methods_and_checks": ["Plane-wave PAW DFT at 0 K in the DFT code. The structures are r²SCAN+rVV10's, and the other methods are single points on those, scaled to their own lattices. These barriers are for a periodic cell, and none has been checked against a measurement. In AlN eight defects' effects on one changed by 100% of their mean size, on average, in a cell of twice the area. The wall was held flat, so that all the rows of atoms in one plane reverse together. A wall that moves row by row meets lower barriers."], "members": [{"member": "one defect to 93 Å²", "r²SCAN+rVV10": 0.002, "r²SCAN": 0.01, "PBEsol": 0.012, "LDA": -0.011, "HSE06": 0.013}, {"member": "one defect to 185 Å²", "r²SCAN+rVV10": -0.256, "r²SCAN": -0.249, "PBEsol": -0.23, "LDA": -0.258, "HSE06": -0.249}], "agreement": {"margin": 0.02, "all methods": {"on_each_member's_sign": {"agree": 1, "disagree": 0, "too_close_to_tell": 1}, "on_each_pair's_order": {"agree": 1, "disagree": 0}}, "r²SCAN against r²SCAN+rVV10": {"on_each_member's_sign": {"agree": 1, "disagree": 0, "too_close_to_tell": 1}, "on_each_pair's_order": {"agree": 1, "disagree": 0}, "mean_difference": 0.0075, "mean_absolute_difference_as_percent_of_the_mean_size": 5.8, "mean_absolute_difference_in_changes_between_members_as_percent_of_their_mean_size": 0.4}, "PBEsol against r²SCAN+rVV10": {"on_each_member's_sign": {"agree": 1, "disagree": 0, "too_close_to_tell": 1}, "on_each_pair's_order": {"agree": 1, "disagree": 0}, "mean_difference": 0.018, "mean_absolute_difference_as_percent_of_the_mean_size": 14.0, "mean_absolute_difference_in_changes_between_members_as_percent_of_their_mean_size": 6.2}, "LDA against r²SCAN+rVV10": {"on_each_member's_sign": {"agree": 1, "disagree": 0, "too_close_to_tell": 1}, "on_each_pair's_order": {"agree": 1, "disagree": 0}, "mean_difference": -0.0075, "mean_absolute_difference_as_percent_of_the_mean_size": 5.8, "mean_absolute_difference_in_changes_between_members_as_percent_of_their_mean_size": 4.3}, "HSE06 against r²SCAN+rVV10": {"on_each_member's_sign": {"agree": 1, "disagree": 0, "too_close_to_tell": 1}, "on_each_pair's_order": {"agree": 1, "disagree": 0}, "mean_difference": 0.009, "mean_absolute_difference_as_percent_of_the_mean_size": 7.0, "mean_absolute_difference_in_changes_between_members_as_percent_of_their_mean_size": 1.6}}}, {"quantity": "the highest climb to pass the defect, in the harder direction, less the clean wall's barrier, in eV", "methods_and_checks": ["Plane-wave PAW DFT at 0 K in the DFT code. The structures are r²SCAN+rVV10's, and the other methods are single points on those, scaled to their own lattices. These barriers are for a periodic cell, and none has been checked against a measurement. In AlN eight defects' effects on one changed by 100% of their mean size, on average, in a cell of twice the area. The wall was held flat, so that all the rows of atoms in one plane reverse together. A wall that moves row by row meets lower barriers."], "members": [{"member": "one defect to 93 Å²", "r²SCAN+rVV10": 0.144, "r²SCAN": 0.142, "PBEsol": 0.147, "LDA": 0.142, "HSE06": 0.145}, {"member": "one defect to 185 Å²", "r²SCAN+rVV10": 0.084, "r²SCAN": 0.079, "PBEsol": 0.086, "LDA": 0.091, "HSE06": 0.083}], "agreement": {"margin": 0.02, "all methods": {"on_each_member's_sign": {"agree": 2, "disagree": 0}, "on_each_pair's_order": {"agree": 1, "disagree": 0}}, "r²SCAN against r²SCAN+rVV10": {"on_each_member's_sign": {"agree": 2, "disagree": 0}, "on_each_pair's_order": {"agree": 1, "disagree": 0}, "mean_difference": -0.0035, "mean_absolute_difference_as_percent_of_the_mean_size": 3.1, "mean_absolute_difference_in_changes_between_members_as_percent_of_their_mean_size": 5.0}, "PBEsol against r²SCAN+rVV10": {"on_each_member's_sign": {"agree": 2, "disagree": 0}, "on_each_pair's_order": {"agree": 1, "disagree": 0}, "mean_difference": 0.0025, "mean_absolute_difference_as_percent_of_the_mean_size": 2.2, "mean_absolute_difference_in_changes_between_members_as_percent_of_their_mean_size": 1.7}, "LDA against r²SCAN+rVV10": {"on_each_member's_sign": {"agree": 2, "disagree": 0}, "on_each_pair's_order": {"agree": 1, "disagree": 0}, "mean_difference": 0.0025, "mean_absolute_difference_as_percent_of_the_mean_size": 3.9, "mean_absolute_difference_in_changes_between_members_as_percent_of_their_mean_size": 15.0}, "HSE06 against r²SCAN+rVV10": {"on_each_member's_sign": {"agree": 2, "disagree": 0}, "on_each_pair's_order": {"agree": 1, "disagree": 0}, "mean_difference": 0.0, "mean_absolute_difference_as_percent_of_the_mean_size": 0.9, "mean_absolute_difference_in_changes_between_members_as_percent_of_their_mean_size": 3.3}}}]}